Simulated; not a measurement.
{"formula": "RaSrZrSnO6", "space_group": "F-43m", "property": "band gap", "method": {"name": "HSE06, without phonons or spin–orbit coupling, but for the values that name the coupling", "program": "dft", "known_error": "In our tests on crystals other than halides to which it gave 4 to 6 eV, HSE06 missed 14 measured band gaps by 0.4 eV on average, nearly always too narrow, and 28 edges of absorption by as much, either way."}, "notes": ["The change that spin–orbit coupling makes to the gap is from HSE06 made self-consistent with it.", "The remaining notes are on the crystal's structure and ground state.", "Nearly all the compounds of Ra from which the hull is built are copies of like elements' compounds, so a missing competing phase is likelier than usual."], "values": {"band_gap_eV": 5.79, "gap_type": "direct", "valence_top_at": "Γ", "conduction_bottom_at": "Γ", "least_direct_gap_eV": 5.79, "band_gap_with_spin_orbit_eV": 5.79, "least_direct_gap_with_spin_orbit_eV": 5.79}, "structure": {"cell": {"a": 8.317}, "sites": [["Ra", "4a", 0, 0, 0], ["Sr", "4b", 0.5, 0.5, 0.5], ["Zr", "4c", 0.25, 0.25, 0.25], ["Sn", "4d", 0.75, 0.75, 0.75], ["O", "24g", 0.5015, 0.25, 0.25]], "relaxed_in": "r²SCAN", "starting_structure": "a guess, made by putting other elements into another crystal's structure, with its cell estimated from like compounds, by learned potentials and a fit to DFT's volumes"}, "ground_state": {"method": "r²SCAN", "program": "dft", "energy_above_hull_meV_per_atom": 27, "band_gap_eV": 4.84, "band_gap_with_spin_orbit_eV": 4.84, "magnetic_order": "none"}, "run_times": {"this_property": ["HSE06 single point (10 atoms, 4×4×4 k-mesh): 11 s on 16 vCPUs (Intel Xeon).", "HSE06 single point with band energies (10 atoms, 3×3×3 k-mesh, bands at 1 k-point): 6 s on 16 vCPUs (AMD EPYC).", "HSE06+SOC single point with band energies (10 atoms, 3×3×3 k-mesh, bands at 1 k-point): 73 s on 32 vCPUs (Intel Xeon).", "Together these used 43 vCPU-minutes."]}}